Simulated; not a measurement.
{"formula": "Cs4EuMg3F12", "space_group": "R-3m", "property": "orbital make-up of the electronic states", "method": {"name": "r²SCAN, with Löwdin's projections of the states", "program": "our DFT code", "known_error": "In our tests on 61 crystals, our DFT code and VASP agreed within 0.05 eV on a centre and 1 point on a share nine times in ten, but another choice of orbitals often changes a share by 10 to 60% of itself, and typically moves a centre by 0.1 eV, or by 0.3 for an early metal's d and 0.7 for a metal's p."}, "notes": ["Our DFT code projects the states on free atoms' orbitals, made orthogonal by Löwdin's method, and our own script averages over energy, so counts and shares are approximate.", "A shell's centre is the mean energy of the middle 80% of its filled states, over all its element's atoms, and its marks are the means around their 10% and 90% points. Its count includes its share of the bonds, so a formally empty shell has one too.", "What a shell has below the lowest energy that is counted, as in the 2s bands of N, O and F, is left out, so its count can be short.", "Energies are from the valence-band top, and states are counted down to −12 eV, or −17 for Cs 5p. A shell may have gaps between its marks, so its centre is a mean and needn't be a level. Weight in a distant band can pull a mark far out, and the centre too.", "The shares of the highest filled and the lowest empty state are means over any states that are degenerate with them. Those within 0.3 eV can differ, since a flatter band nearby can outweigh that state.", "The empty d shell of Cs isn't projected on, so the other atoms' shares take in part of that weight.", "The d shell of Eu is wide enough to take in part of the neighbours' states, so its weight in the filled states can be too high.", "These states are calculated without spin–orbit coupling, which would split Cs 5p and Eu 4f.", "The remaining notes are on the crystal's structure and ground state.", "r²SCAN can make the volume of a compound of divalent Eu 5% too small.", "r²SCAN puts europium's filled 4f states too high, so the real gap may be much wider than r²SCAN's.", "r²SCAN can choose the wrong magnetic order, or give one to a crystal that really has none."], "caution": "Some of these results are doubtful; see the notes after them.", "structure": {"cell": {"a": 6.328, "c": 30.475}, "sites": [["Cs", "6c", 0, 0, 0.1321], ["Cs", "6c", 0, 0, 0.2822], ["Eu", "3a", 0, 0, 0], ["Mg", "3b", 0, 0, 0.5], ["Mg", "6c", 0, 0, 0.4113], ["F", "18h", 0.1371, 0.8629, 0.4575], ["F", "18h", 0.1522, 0.8478, 0.622]], "relaxed_in": "r²SCAN", "starting_structure": "a guess, made by putting other elements into another crystal's structure, and relaxing or resizing it with learned potentials"}, "values": {"filled_shells": {"Cs 5p": {"electrons_per_atom": 5.9, "centre_eV": -11.04, "lower_mark_eV": -11.3, "upper_mark_eV": -9.9}, "Eu 5d": {"electrons_per_atom": 0.7, "centre_eV": -8.4, "lower_mark_eV": -11.2, "upper_mark_eV": -7.2}, "Eu 4f": {"electrons_per_atom": 7.0, "centre_eV": -0.06, "lower_mark_eV": -0.1, "upper_mark_eV": 0.0}, "F 2p": {"electrons_per_atom": 5.8, "centre_eV": -7.53, "lower_mark_eV": -8.7, "upper_mark_eV": -6.8}}, "shares_within_0.3_eV_of_the_valence_band_top_percent": {"Eu 4f": 99, "F 2p": 1}, "shares_within_0.3_eV_of_the_conduction_band_bottom_percent": {"F 2p": 1, "Eu 5d": 1, "the rest": 98}, "shares_of_the_highest_filled_state_percent": {"Eu 4f": 98, "F 2p": 1, "the rest": 1}, "shares_of_the_lowest_empty_state_percent": {"the rest": 99}, "other_spins_edge_below_the_valence_band_top_eV": 6.59, "other_spins_edge_above_the_conduction_band_bottom_eV": 0.11, "top_and_bottom_have_opposite_spins": false}, "ground_state": {"method": "r²SCAN", "program": "our DFT code", "energy_above_hull_meV_per_atom": 0, "magnetic_order": "ferromagnetic", "kind_of_order_is_decided_in_this_method": false}, "notes_on_the_results": {"notes": ["The highest energy at which Cs 5p holds most of the states is −10.66 eV, and the next band begins 1.45 eV above that.", "The rest of the states lies in shells that aren't named, such as most elements' outer s, or in no orbital, as between the atoms. At the conduction-band bottom it is so large that the named shells are a poor description. Most metals' empty p shells aren't projected on, so their neighbours' counts and shares take in part of that weight.", "The remaining notes are on the crystal's structure and ground state.", "The magnetic order is undecided, since the lowest states are too close to rank with confidence.", "The gap depends on the order: in r²SCAN and on the same k-points, another state, with opposed spins and no net moment, has a gap that is 0.05 eV wider."]}, "run_times": {"this_property": ["Our DFT code, r²SCAN single point with density of states (20 atoms, 5×5×5 k-mesh, 11×11×11 k-mesh for the density of states, spin-polarised): 86 s on 16 vCPUs (AMD EPYC)."]}}